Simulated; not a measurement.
{"series": "Paramagnetic pairs with Sc on a site of Hf in Hf₀.₅Zr₀.₅O₂ in hafnia's polar orthorhombic form, with Hf and Zr in alternate (001) planes, at the charge +1", "what_changes": "its partner (a small v is a vacancy)", "about": "These values are gathered from the members' own records, and the series may have further members that aren't given here. A pair of members is compared in the methods that have both. The methods disagree on it if two put it in opposite orders, each by more than any stated margin, and it's otherwise too close to tell if one is within that margin. Signs are counted likewise. A percentage is null where the mean size is within the margin. Agreement between methods doesn't show that they're right.", "quantities": [{"quantity": "the principal hyperfine coupling of ¹⁷⁷Hf, for the shell and along the axis where it's largest in HSE06, in MHz", "methods_and_checks": ["These are calculated by DFT in VASP, in HSE06, a dielectric-dependent PBE0, r²SCAN and PBEsol, all at HSE06's static structure, with no spin–orbit coupling. Even in the hybrids, a small isotropic part can be off by tens of per cent or more for that reason, as each record's tests on radicals show. Each cell has one k-point. For the same spin density a coupling goes as 1/S. Against measured couplings, HSE06's median error in size was 7% for nuclei other than transition-metal guests' own, which passed our check, and 39% for those, which missed it: d³ and d⁵ ions were too small, and the d⁷ and d⁸ ions of Co, Ni and Cu too large."], "members": [{"member": "F_O, S = 1/2", "note": "on site 2 of O's 4 kinds (2 Hf and 1 Zr at a mean 2.11 Å in the crystal); a small coupling of Zr is rough; perhaps not the lowest state", "HSE06": -2.16, "DD-PBE0": -2.06, "r²SCAN": -2.54, "PBEsol": -3.3}, {"member": "H_i, S = 1/2", "note": "a small coupling of Zr is rough", "HSE06": -16.1, "DD-PBE0": -15.6, "r²SCAN": -15.6, "PBEsol": -12.0}, {"member": "N_O, S = 1/2", "note": "on site 2 of O's 4 kinds (2 Hf and 1 Zr at a mean 2.11 Å in the crystal); a small coupling of Zr is rough", "HSE06": 30.4, "DD-PBE0": 31.3, "r²SCAN": 31.7, "PBEsol": 35.4}, {"member": "Ta_Hf, S = 1/2", "note": "a small coupling of Zr is rough", "HSE06": -16.5, "DD-PBE0": -16.0, "r²SCAN": -16.0, "PBEsol": -12.4}], "agreement": {"margin": 1.0, "all methods": {"on_each_member's_sign": {"agree": 4, "disagree": 0}, "on_each_pair's_order": {"agree": 5, "disagree": 0, "too_close_to_tell": 1}}, "DD-PBE0 against HSE06": {"on_each_member's_sign": {"agree": 4, "disagree": 0}, "on_each_pair's_order": {"agree": 5, "disagree": 0, "too_close_to_tell": 1}, "mean_difference": 0.5, "mean_absolute_difference_as_percent_of_the_mean_size": 3.1, "mean_absolute_difference_in_changes_between_members_as_percent_of_their_mean_size": 1.6}, "r²SCAN against HSE06": {"on_each_member's_sign": {"agree": 4, "disagree": 0}, "on_each_pair's_order": {"agree": 5, "disagree": 0, "too_close_to_tell": 1}, "mean_difference": 0.48, "mean_absolute_difference_as_percent_of_the_mean_size": 4.1, "mean_absolute_difference_in_changes_between_members_as_percent_of_their_mean_size": 3.3}, "PBEsol against HSE06": {"on_each_member's_sign": {"agree": 4, "disagree": 0}, "on_each_pair's_order": {"agree": 5, "disagree": 0, "too_close_to_tell": 1}, "mean_difference": 3.02, "mean_absolute_difference_as_percent_of_the_mean_size": 22.0, "mean_absolute_difference_in_changes_between_members_as_percent_of_their_mean_size": 11.9}}}, {"quantity": "the principal hyperfine coupling of ¹⁷O, for the shell and along the axis where it's largest in HSE06, in MHz", "methods_and_checks": ["These are calculated by DFT in VASP, in HSE06, a dielectric-dependent PBE0, r²SCAN and PBEsol, all at HSE06's static structure, with no spin–orbit coupling. Even in the hybrids, a small isotropic part can be off by tens of per cent or more for that reason, as each record's tests on radicals show. Each cell has one k-point. For the same spin density a coupling goes as 1/S. Against measured couplings, HSE06's median error in size was 7% for nuclei other than transition-metal guests' own, which passed our check, and 39% for those, which missed it: d³ and d⁵ ions were too small, and the d⁷ and d⁸ ions of Co, Ni and Cu too large."], "members": [{"member": "F_O, S = 1/2", "note": "on site 2 of O's 4 kinds (2 Hf and 1 Zr at a mean 2.11 Å in the crystal); a small coupling of Zr is rough; perhaps not the lowest state", "HSE06": -290.0, "DD-PBE0": -279.0, "r²SCAN": -302.0, "PBEsol": -180.0}, {"member": "H_i, S = 1/2", "note": "a small coupling of Zr is rough", "HSE06": -290.0, "DD-PBE0": -279.0, "r²SCAN": -302.0, "PBEsol": -185.0}, {"member": "N_O, S = 1/2", "note": "on site 2 of O's 4 kinds (2 Hf and 1 Zr at a mean 2.11 Å in the crystal); a small coupling of Zr is rough", "HSE06": -58.9, "DD-PBE0": -58.1, "r²SCAN": -68.8, "PBEsol": -53.2}, {"member": "Ta_Hf, S = 1/2", "note": "a small coupling of Zr is rough", "HSE06": -288.0, "DD-PBE0": -276.0, "r²SCAN": -298.0, "PBEsol": -180.0}], "agreement": {"margin": 1.0, "all methods": {"on_each_member's_sign": {"agree": 4, "disagree": 0}, "on_each_pair's_order": {"agree": 4, "disagree": 0, "too_close_to_tell": 2}}, "DD-PBE0 against HSE06": {"on_each_member's_sign": {"agree": 4, "disagree": 0}, "on_each_pair's_order": {"agree": 5, "disagree": 0, "too_close_to_tell": 1}, "mean_difference": 8.7, "mean_absolute_difference_as_percent_of_the_mean_size": 3.8, "mean_absolute_difference_in_changes_between_members_as_percent_of_their_mean_size": 4.8}, "r²SCAN against HSE06": {"on_each_member's_sign": {"agree": 4, "disagree": 0}, "on_each_pair's_order": {"agree": 5, "disagree": 0, "too_close_to_tell": 1}, "mean_difference": -11.0, "mean_absolute_difference_as_percent_of_the_mean_size": 4.7, "mean_absolute_difference_in_changes_between_members_as_percent_of_their_mean_size": 1.2}, "PBEsol against HSE06": {"on_each_member's_sign": {"agree": 4, "disagree": 0}, "on_each_pair's_order": {"agree": 4, "disagree": 0, "too_close_to_tell": 2}, "mean_difference": 82.2, "mean_absolute_difference_as_percent_of_the_mean_size": 35.5, "mean_absolute_difference_in_changes_between_members_as_percent_of_their_mean_size": 45.4}}}, {"quantity": "the principal hyperfine coupling of ⁹¹Zr, for the shell and along the axis where it's largest in HSE06, in MHz", "methods_and_checks": ["These are calculated by DFT in VASP, in HSE06, a dielectric-dependent PBE0, r²SCAN and PBEsol, all at HSE06's static structure, with no spin–orbit coupling. Even in the hybrids, a small isotropic part can be off by tens of per cent or more for that reason, as each record's tests on radicals show. Each cell has one k-point. For the same spin density a coupling goes as 1/S. Against measured couplings, HSE06's median error in size was 7% for nuclei other than transition-metal guests' own, which passed our check, and 39% for those, which missed it: d³ and d⁵ ions were too small, and the d⁷ and d⁸ ions of Co, Ni and Cu too large."], "members": [{"member": "F_O, S = 1/2", "note": "on site 2 of O's 4 kinds (2 Hf and 1 Zr at a mean 2.11 Å in the crystal); a small coupling of Zr is rough; perhaps not the lowest state", "HSE06": 13.7, "DD-PBE0": 12.9, "r²SCAN": 12.2, "PBEsol": 8.99}, {"member": "H_i, S = 1/2", "note": "a small coupling of Zr is rough", "HSE06": 8.31, "DD-PBE0": 8.02, "r²SCAN": 7.48, "PBEsol": 6.47}, {"member": "N_O, S = 1/2", "note": "on site 2 of O's 4 kinds (2 Hf and 1 Zr at a mean 2.11 Å in the crystal); a small coupling of Zr is rough", "HSE06": -17.4, "DD-PBE0": -17.7, "r²SCAN": -17.4, "PBEsol": -20.4}, {"member": "Ta_Hf, S = 1/2", "note": "a small coupling of Zr is rough", "HSE06": 8.4, "DD-PBE0": 8.12, "r²SCAN": 6.98, "PBEsol": 5.73}], "agreement": {"margin": 1.0, "all methods": {"on_each_member's_sign": {"agree": 4, "disagree": 0}, "on_each_pair's_order": {"agree": 5, "disagree": 0, "too_close_to_tell": 1}}, "DD-PBE0 against HSE06": {"on_each_member's_sign": {"agree": 4, "disagree": 0}, "on_each_pair's_order": {"agree": 5, "disagree": 0, "too_close_to_tell": 1}, "mean_difference": -0.418, "mean_absolute_difference_as_percent_of_the_mean_size": 3.5, "mean_absolute_difference_in_changes_between_members_as_percent_of_their_mean_size": 1.7}, "r²SCAN against HSE06": {"on_each_member's_sign": {"agree": 4, "disagree": 0}, "on_each_pair's_order": {"agree": 5, "disagree": 0, "too_close_to_tell": 1}, "mean_difference": -0.938, "mean_absolute_difference_as_percent_of_the_mean_size": 7.8, "mean_absolute_difference_in_changes_between_members_as_percent_of_their_mean_size": 5.5}, "PBEsol against HSE06": {"on_each_member's_sign": {"agree": 4, "disagree": 0}, "on_each_pair's_order": {"agree": 5, "disagree": 0, "too_close_to_tell": 1}, "mean_difference": -3.05, "mean_absolute_difference_as_percent_of_the_mean_size": 25.6, "mean_absolute_difference_in_changes_between_members_as_percent_of_their_mean_size": 9.6}}}]}